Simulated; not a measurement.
{"series": "The 180° wall on (010), with the tetragonal pattern reversed and the polar layers in register, which is locally Pbca, moving so that the threefold oxygens pass through the cations' plane, into the next tetrahedron along c, in Hf₀.₅Zr₀.₅O₂ (ordered, in planes that alternate along c), a bulk crystal strained across its polar axis, by +1% in both directions, with c relaxed, as in a film, with a defect at (0, 0, 0) of the non-polar parent's cell, in a supercell of 168 sites", "what_changes": "the defect", "about": "These values are gathered from the members' own records, and the series may have further members that aren't given here. A pair of members is compared in the methods that have both. The methods disagree on it if two put it in opposite orders, each by more than any stated margin, and it's otherwise too close to tell if one is within that margin. Signs are counted likewise. A percentage is null where the mean size is within the margin. Agreement between methods doesn't show that they're right.", "quantities": [{"quantity": "the defect's binding energy to the wall, in eV", "methods_and_checks": ["Plane-wave PAW DFT at 0 K in the DFT code. The structures are r²SCAN+rVV10's, and the other methods are single points on those, scaled to their own lattices. No measured binding energy was found. In cells of 1.5 to 2.25 times the area, those of 54 cases in wurtzites changed on average by 7% of their mean size (one more took another form), three in PbTiO₃ by 27% and nine in HfO₂ by 23%."], "members": [{"member": "Al in place of Hf, with a charge of −1", "r²SCAN+rVV10": 0.001, "r²SCAN": 0.001, "PBEsol": 0.001, "LDA": 0.001, "HSE06": 0.001}, {"member": "La in place of Hf, with a charge of −1", "r²SCAN+rVV10": 0.089, "r²SCAN": 0.093, "PBEsol": 0.08, "LDA": 0.073, "HSE06": 0.095}, {"member": "Si in place of Hf, neutral", "r²SCAN+rVV10": -0.033, "r²SCAN": -0.035, "PBEsol": -0.028, "LDA": -0.027, "HSE06": -0.033}, {"member": "Y in place of Hf, with a charge of −1", "r²SCAN+rVV10": 0.05, "r²SCAN": 0.054, "PBEsol": 0.046, "LDA": 0.041, "HSE06": 0.055}, {"member": "Zr in place of Hf, neutral", "r²SCAN+rVV10": 0.002, "r²SCAN": 0.002, "PBEsol": 0.001, "LDA": 0.001, "HSE06": 0.001}], "agreement": {"margin": 0.02, "all methods": {"on_each_member's_sign": {"agree": 3, "disagree": 0, "too_close_to_tell": 2}, "on_each_pair's_order": {"agree": 9, "disagree": 0, "too_close_to_tell": 1}}, "r²SCAN against r²SCAN+rVV10": {"on_each_member's_sign": {"agree": 3, "disagree": 0, "too_close_to_tell": 2}, "on_each_pair's_order": {"agree": 9, "disagree": 0, "too_close_to_tell": 1}, "mean_difference": 0.0012, "mean_absolute_difference_as_percent_of_the_mean_size": 5.7, "mean_absolute_difference_in_changes_between_members_as_percent_of_their_mean_size": 5.5}, "PBEsol against r²SCAN+rVV10": {"on_each_member's_sign": {"agree": 3, "disagree": 0, "too_close_to_tell": 2}, "on_each_pair's_order": {"agree": 9, "disagree": 0, "too_close_to_tell": 1}, "mean_difference": -0.0018, "mean_absolute_difference_as_percent_of_the_mean_size": 10.9, "mean_absolute_difference_in_changes_between_members_as_percent_of_their_mean_size": 10.9}, "LDA against r²SCAN+rVV10": {"on_each_member's_sign": {"agree": 3, "disagree": 0, "too_close_to_tell": 2}, "on_each_pair's_order": {"agree": 9, "disagree": 0, "too_close_to_tell": 1}, "mean_difference": -0.004, "mean_absolute_difference_as_percent_of_the_mean_size": 18.3, "mean_absolute_difference_in_changes_between_members_as_percent_of_their_mean_size": 18.1}, "HSE06 against r²SCAN+rVV10": {"on_each_member's_sign": {"agree": 3, "disagree": 0, "too_close_to_tell": 2}, "on_each_pair's_order": {"agree": 9, "disagree": 0, "too_close_to_tell": 1}, "mean_difference": 0.002, "mean_absolute_difference_as_percent_of_the_mean_size": 6.9, "mean_absolute_difference_in_changes_between_members_as_percent_of_their_mean_size": 6.5}}}, {"quantity": "the barrier of the step through the defect, as the mean of its two directions, less the clean wall's, in eV", "methods_and_checks": ["Plane-wave PAW DFT at 0 K in the DFT code. The structures are r²SCAN+rVV10's, and the other methods are single points on those, scaled to their own lattices. These barriers are for a periodic cell, and none has been checked against a measurement. In AlN eight defects' effects on one changed by 100% of their mean size, on average, in a cell of twice the area."], "members": [{"member": "Al in place of Hf, with a charge of −1", "r²SCAN+rVV10": -0.005, "r²SCAN": 0.001, "PBEsol": -0.019, "LDA": -0.056, "HSE06": -0.016}, {"member": "La in place of Hf, with a charge of −1", "r²SCAN+rVV10": 0.034, "r²SCAN": 0.055, "PBEsol": 0.034, "LDA": -0.001, "HSE06": 0.057}, {"member": "Si in place of Hf, neutral", "note": "Band 2 has more humps than its images resolve, so a lower form or path may have been missed. Band 3 has more humps than its images resolve, so a lower form or path may have been missed.", "r²SCAN+rVV10": 0.095, "r²SCAN": 0.057, "PBEsol": 0.122, "LDA": 0.157, "HSE06": 0.016}, {"member": "Y in place of Hf, with a charge of −1", "r²SCAN+rVV10": 0.091, "r²SCAN": 0.108, "PBEsol": 0.09, "LDA": 0.07, "HSE06": 0.115}, {"member": "Zr in place of Hf, neutral", "r²SCAN+rVV10": 0.001, "r²SCAN": 0.003, "PBEsol": 0.001, "LDA": 0.001, "HSE06": 0.001}], "agreement": {"margin": 0.02, "all methods": {"on_each_member's_sign": {"agree": 1, "disagree": 0, "too_close_to_tell": 4}, "on_each_pair's_order": {"agree": 5, "disagree": 2, "too_close_to_tell": 3}}, "r²SCAN against r²SCAN+rVV10": {"on_each_member's_sign": {"agree": 3, "disagree": 0, "too_close_to_tell": 2}, "on_each_pair's_order": {"agree": 7, "disagree": 0, "too_close_to_tell": 3}, "mean_difference": 0.0016, "mean_absolute_difference_as_percent_of_the_mean_size": 37.2, "mean_absolute_difference_in_changes_between_members_as_percent_of_their_mean_size": 45.9}, "PBEsol against r²SCAN+rVV10": {"on_each_member's_sign": {"agree": 3, "disagree": 0, "too_close_to_tell": 2}, "on_each_pair's_order": {"agree": 8, "disagree": 0, "too_close_to_tell": 2}, "mean_difference": 0.0024, "mean_absolute_difference_as_percent_of_the_mean_size": 18.6, "mean_absolute_difference_in_changes_between_members_as_percent_of_their_mean_size": 28.6}, "LDA against r²SCAN+rVV10": {"on_each_member's_sign": {"agree": 2, "disagree": 0, "too_close_to_tell": 3}, "on_each_pair's_order": {"agree": 7, "disagree": 0, "too_close_to_tell": 3}, "mean_difference": -0.009, "mean_absolute_difference_as_percent_of_the_mean_size": 74.8, "mean_absolute_difference_in_changes_between_members_as_percent_of_their_mean_size": 90.0}, "HSE06 against r²SCAN+rVV10": {"on_each_member's_sign": {"agree": 2, "disagree": 0, "too_close_to_tell": 3}, "on_each_pair's_order": {"agree": 6, "disagree": 1, "too_close_to_tell": 3}, "mean_difference": -0.0086, "mean_absolute_difference_as_percent_of_the_mean_size": 60.6, "mean_absolute_difference_in_changes_between_members_as_percent_of_their_mean_size": 82.8}}}, {"quantity": "the highest climb to pass the defect, in the harder direction, less the clean wall's barrier, in eV", "methods_and_checks": ["Plane-wave PAW DFT at 0 K in the DFT code. The structures are r²SCAN+rVV10's, and the other methods are single points on those, scaled to their own lattices. These barriers are for a periodic cell, and none has been checked against a measurement. In AlN eight defects' effects on one changed by 100% of their mean size, on average, in a cell of twice the area."], "members": [{"member": "Al in place of Hf, with a charge of −1", "r²SCAN+rVV10": 0.31, "r²SCAN": 0.355, "PBEsol": 0.28, "LDA": 0.235, "HSE06": 0.368}, {"member": "La in place of Hf, with a charge of −1", "r²SCAN+rVV10": 0.177, "r²SCAN": 0.169, "PBEsol": 0.166, "LDA": 0.174, "HSE06": 0.163}, {"member": "Si in place of Hf, neutral", "note": "Band 2 has more humps than its images resolve, so a lower form or path may have been missed. Band 3 has more humps than its images resolve, so a lower form or path may have been missed.", "r²SCAN+rVV10": 0.621, "r²SCAN": 0.554, "PBEsol": 0.493, "LDA": 0.555, "HSE06": 0.474}, {"member": "Y in place of Hf, with a charge of −1", "r²SCAN+rVV10": 0.106, "r²SCAN": 0.117, "PBEsol": 0.103, "LDA": 0.093, "HSE06": 0.12}, {"member": "Zr in place of Hf, neutral", "r²SCAN+rVV10": 0.007, "r²SCAN": 0.006, "PBEsol": 0.006, "LDA": 0.007, "HSE06": 0.005}], "agreement": {"margin": 0.02, "all methods": {"on_each_member's_sign": {"agree": 4, "disagree": 0, "too_close_to_tell": 1}, "on_each_pair's_order": {"agree": 10, "disagree": 0}}, "r²SCAN against r²SCAN+rVV10": {"on_each_member's_sign": {"agree": 4, "disagree": 0, "too_close_to_tell": 1}, "on_each_pair's_order": {"agree": 10, "disagree": 0}, "mean_difference": -0.004, "mean_absolute_difference_as_percent_of_the_mean_size": 10.8, "mean_absolute_difference_in_changes_between_members_as_percent_of_their_mean_size": 17.0}, "PBEsol against r²SCAN+rVV10": {"on_each_member's_sign": {"agree": 4, "disagree": 0, "too_close_to_tell": 1}, "on_each_pair's_order": {"agree": 10, "disagree": 0}, "mean_difference": -0.0346, "mean_absolute_difference_as_percent_of_the_mean_size": 14.2, "mean_absolute_difference_in_changes_between_members_as_percent_of_their_mean_size": 19.6}, "LDA against r²SCAN+rVV10": {"on_each_member's_sign": {"agree": 4, "disagree": 0, "too_close_to_tell": 1}, "on_each_pair's_order": {"agree": 10, "disagree": 0}, "mean_difference": -0.0314, "mean_absolute_difference_as_percent_of_the_mean_size": 12.9, "mean_absolute_difference_in_changes_between_members_as_percent_of_their_mean_size": 14.9}, "HSE06 against r²SCAN+rVV10": {"on_each_member's_sign": {"agree": 4, "disagree": 0, "too_close_to_tell": 1}, "on_each_pair's_order": {"agree": 10, "disagree": 0}, "mean_difference": -0.0182, "mean_absolute_difference_as_percent_of_the_mean_size": 19.2, "mean_absolute_difference_in_changes_between_members_as_percent_of_their_mean_size": 30.6}}}]}